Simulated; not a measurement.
{"subject": "Diffusion of Ge along the coincidence interface of Ru(0001) with Ti-terminated TiN(111)", "series": ["Solutes and the host's own atoms diffusing along the coincidence interface of Ru(0001) with Ti-terminated TiN(111), in which the moving element changes", "Diffusion of Ge along interfaces of Ru (hcp), in which the liner or cap changes"], "method": "Plane-wave PAW r²SCAN, at a cutoff of 510 eV, with no spin–orbit coupling, zero-point energy, tunnelling or entropy. The periodic cell has 187 sites and one defect, 10.8 Å from its images. Its size is fixed, as are the atoms at its second interface, 12.9 Å away through the Ru and 9.5 Å on the other side. The perfect crystal's cell has 96 sites, and meshes that are about as dense. A learned potential proposed the defect's forms and the hops between them, some of several atoms at once, from 4.5 Å into the Ru, where heights are negative, to 1.0 Å beyond the interface. The guest wasn't tried on the sites of the TiN or inside that, where it may lie lower. An optimiser of ours then relaxed on r²SCAN's forces the forms that might be lowest, and the forms and saddles of the lowest routes, aiming at 0.03 eV/Å, on 4 k-points and with a Gaussian smearing of 0.25 eV. Those runs had no spin. It passed by those of the host's hops that the potential, corrected by the case's DFT results, put about 0.3 eV or more under their route's top. Hops in which atoms pass from site to site in a ring round the cell were left out. Each relaxed hop was traced from end to end, in steps that move no atom by more than about 1 Å, so a short one may have no points but its ends and its top. No frequencies were calculated. Each energy is a single point on 25 k-points, with a search for lower electronic states, extrapolated from a smearing of 0.15 eV. There the program solves a few k-points and interpolates to the rest, and the search's trials take a coarser mesh. The other methods are such single points on r²SCAN's deciding structures, on 25 k-points, scaled to their own volume of Ru: PBEsol (480 eV, lengths × 0.9954) and RPBE (480 eV, lengths × 1.0116). Lengths, charges and moments are r²SCAN's. A route is a chain of hops that carries Ge on without end, at least partly along the named direction, and its migration barrier is its highest point over that defect's lowest form. A guest and its vacancy or extra atom travel together, within about half the cell's width, so routes on which they part are left out. Each activation energy counts from the lowest state in its own cell, so where the interface binds the mover it can have a higher one than the crystal and still carry more. An activation energy adds the cost of forming that defect from the lowest state of Ge in the same cell, with the host's atoms taken from or given to the perfect crystal.", "known_errors": "In random cases without a gap, a second search, twice as hard and on another potential, changed the easiest direction's value by 0.03 eV on average (2% of the mean value), and by over 0.1 eV in 4 of 32, and the other direction's by 0.02 eV on average (1% of the mean value), and by over 0.1 eV in 3 of 32. In tests, mostly of metals' grain boundaries, a new search in a cell of about twice the area changed the easiest direction's value by 0.15 eV on average (8% of the mean value), and by over 0.1 eV in 7 of 12, and the other direction's by 0.13 eV on average (6% of the mean value), and by over 0.1 eV in 3 of 11. One ordered boundary or interface at 0 K isn't a real one, which is more disordered and has many routes.", "lab_check": "This sort missed its lab check, of activation energies along wires' interfaces. Differences between liners or caps were off by 0.39 eV, or 128% of their measured size. Real liners and caps are often amorphous, and ours are crystals.", "clean_interface": {"method": "r²SCAN", "surface_cells_of_wire_and_partner": [16, 13], "angle_between_their_shortest_lattice_vectors_deg": 13.9, "wire_strain_percent": 0, "partner_principal_strains_percent": [0.3, 0.3], "wire_thickness_A": 12.9, "partner_thickness_A": 9.5, "wire_atoms_in_a_full_layer": 16, "wire_atoms_added_at_the_interface": 0, "wires_outer_layers": [{"atoms": 16, "spacing_from_the_partners_first_layer_A": 2.24}], "pairs_across_the_interface": {"Ru-N": {"shortest_A": 3.45}, "Ru-Ti": {"shortest_A": 2.41, "within_3.67_A": {"pairs_per_nm2": 53.3, "mean_A": 2.99}}}, "work_of_separation_J_m2": 5.19, "work_of_parting_one_layer_within_the_wire_J_m2": 4.95, "found_by": "learned potentials' searches over translations and the number of the wire's atoms, with the lowest forms relaxed in r²SCAN. The orientation and termination were chosen, and the interface was kept sharp."}, "in_the_perfect_crystal": [{"defect": "Ge on a site", "searched": {"PET-MAD": {"starts": 5, "forms": 1}, "r²SCAN": {"forms": 1}}, "forms": [{"form": "A", "Ge": {"neighbours_A": {"Ru": [2.66, 2.66, 2.66, 2.66, 2.66, 2.67, 2.73, 2.73, 2.73, 2.73, 2.73, 2.73]}, "next_atom_beyond_those_A": 3.78, "Voronoi_volume_A3": 13.9, "from_the_nearest_Ru_site_A": 0.0, "Bader_charge_e": 0.19}, "over_the_lowest_form_eV": {"r²SCAN": 0.0}}], "lowest_form_over_the_lowest_state_of_Ge_here_eV": {"r²SCAN": 0.0, "PBEsol": 0.0, "RPBE": 0.0}}, {"defect": "Ge in place of Ru, with one Ru vacancy", "searched": {"PET-MAD": {"starts": 40, "forms": 9, "paths": 29}, "r²SCAN": {"forms": 2, "paths": 3, "further_tops_looked_at": 1}}, "forms": [{"form": "A", "Ge": {"neighbours_A": {"Ru": [2.61, 2.61, 2.65, 2.65, 2.7, 2.72, 2.72, 2.73, 2.73, 2.78, 2.78]}, "next_atom_beyond_those_A": 3.72, "Voronoi_volume_A3": 15.1, "from_the_nearest_Ru_site_A": 0.09, "Bader_charge_e": 0.16}, "emptiest_Ru_site_before_it_was_emptied": {"neighbours_A": {"Ru": [2.64, 2.64, 2.64, 2.64, 2.64, 2.64, 2.7, 2.7, 2.7, 2.7, 2.7, 2.7]}, "next_atom_beyond_those_A": 3.78, "Voronoi_volume_A3": 13.5}, "nearest_atom_to_that_site_now_A": 2.55, "Ge_to_that_A": 2.55, "over_the_lowest_form_eV": {"r²SCAN": 0.0}}, {"form": "B", "Ge": {"neighbours_A": {"Ru": [2.64, 2.64, 2.66, 2.66, 2.66, 2.69, 2.69, 2.73, 2.74, 2.77, 2.81]}, "next_atom_beyond_those_A": 3.73, "Voronoi_volume_A3": 15.0, "from_the_nearest_Ru_site_A": 0.07, "Bader_charge_e": 0.14}, "emptiest_Ru_site_before_it_was_emptied": {"neighbours_A": {"Ru": [2.64, 2.64, 2.64, 2.64, 2.64, 2.64, 2.7, 2.7, 2.7, 2.7, 2.7, 2.7]}, "next_atom_beyond_those_A": 3.78, "Voronoi_volume_A3": 13.5}, "nearest_atom_to_that_site_now_A": 2.61, "Ge_to_that_A": 2.64, "over_the_lowest_form_eV": {"r²SCAN": 0.09}}], "lowest_form_over_the_lowest_state_of_Ge_here_eV": {"r²SCAN": 2.39, "PBEsol": 2.6, "RPBE": 2.25}, "main_hops": [{"hop": 1, "between_forms": ["A", "A"], "atoms_that_move_A": [["Ge", 2.46]], "Ge_at_the_top": {"neighbours_A": {"Ru": [2.41, 2.41, 2.41, 2.41]}, "next_atom_beyond_those_A": 3.0, "Voronoi_volume_A3": 17.2, "Bader_charge_e": 0.35}, "top_over_its_two_ends_eV": {"r²SCAN": [0.6, 0.6]}, "top_over_the_lowest_form_eV": {"r²SCAN": 0.6}}, {"hop": 2, "between_forms": ["A", "A"], "atoms_that_move_A": [["Ru", 2.68]], "Ru_at_the_top": {"neighbours_A": {"Ge": [2.4], "Ru": [2.42, 2.51, 2.53, 2.78, 2.79, 2.89, 2.89]}, "next_atom_beyond_those_A": 3.45, "Voronoi_volume_A3": 16.9, "Bader_charge_e": -0.01}, "top_over_its_two_ends_eV": {"r²SCAN": [2.06, 2.06]}, "top_over_the_lowest_form_eV": {"r²SCAN": 2.06}}], "lowest_route_in_any_direction": {"hops_in_a_repeat": 5, "repeat_A": 2.7, "highest_hop": 2, "migration_barrier_eV": {"r²SCAN": 2.06, "PBEsol": 2.14, "RPBE": 1.91}}}, {"defect": "Ge as an interstitial, or on a site beside an interstitial Ru atom", "not_calculated": "The learned potential put this defect's forms, and any routes that it found, over 1 eV above another's."}], "at_the_interface": [{"defect": "Ge on a site", "searched": {"PET-MAD": {"starts": 28, "forms": 12}, "r²SCAN": {"forms": 5}}, "forms": [{"form": "A", "Ge": {"height_A": -1.11, "neighbours_A": {"Ru": [2.63, 2.66, 2.66, 2.71, 2.72, 2.76, 2.76, 2.77, 2.87], "Ti": [2.74, 2.74, 3.0]}, "next_atom_beyond_those_A": 3.67, "Voronoi_volume_A3": 14.7, "from_the_nearest_Ru_site_A": 0.06, "Bader_charge_e": -0.3}, "over_the_lowest_form_eV": {"r²SCAN": 0.0}}], "lowest_form_over_the_lowest_state_of_Ge_here_eV": {"r²SCAN": 0.0, "PBEsol": 0.0, "RPBE": 0.0}}, {"defect": "Ge in place of Ru, with one Ru vacancy", "searched": {"PET-MAD": {"starts": 292, "forms": 261, "paths": 341}, "r²SCAN": {"forms": 17, "paths": 9, "further_tops_looked_at": 5}}, "forms": [{"form": "A", "Ge": {"height_A": -1.31, "neighbours_A": {"Ru": [2.47, 2.59, 2.6, 2.62, 2.63, 2.7, 2.84, 2.99], "Ti": [2.54]}, "next_atom_beyond_those_A": 3.33, "Voronoi_volume_A3": 15.4, "from_the_nearest_Ru_site_A": 0.18, "Bader_charge_e": -0.21}, "emptiest_Ru_site_before_it_was_emptied": {"height_A": -1.21, "neighbours_A": {"Ti": [2.41], "Ru": [2.59, 2.59, 2.63, 2.67, 2.67, 2.68, 2.68, 2.69, 2.75]}, "next_atom_beyond_those_A": 3.48, "Voronoi_volume_A3": 14.1}, "nearest_atom_to_that_site_now_A": 2.21, "Ge_to_that_A": 2.57, "over_the_lowest_form_eV": {"r²SCAN": 0.0}}, {"form": "B", "Ge": {"height_A": -1.29, "neighbours_A": {"Ru": [2.48, 2.55, 2.64, 2.64, 2.66, 2.72, 2.79, 2.91], "Ti": [2.53]}, "next_atom_beyond_those_A": 3.42, "Voronoi_volume_A3": 15.6, "from_the_nearest_Ru_site_A": 0.22, "Bader_charge_e": -0.19}, "emptiest_Ru_site_before_it_was_emptied": {"height_A": -1.21, "neighbours_A": {"Ti": [2.41], "Ru": [2.59, 2.59, 2.63, 2.67, 2.67, 2.68, 2.68, 2.69, 2.75]}, "next_atom_beyond_those_A": 3.48, "Voronoi_volume_A3": 14.1}, "nearest_atom_to_that_site_now_A": 2.21, "Ge_to_that_A": 2.51, "over_the_lowest_form_eV": {"r²SCAN": 0.02}}, {"form": "C", "Ge": {"height_A": -1.14, "neighbours_A": {"Ru": [2.56, 2.6, 2.64, 2.64, 2.71, 2.8, 2.95, 3.0], "Ti": [2.62, 2.86]}, "next_atom_beyond_those_A": 3.34, "Voronoi_volume_A3": 15.9, "from_the_nearest_Ru_site_A": 0.23, "Bader_charge_e": -0.3}, "emptiest_Ru_site_before_it_was_emptied": {"height_A": -1.21, "neighbours_A": {"Ti": [2.41], "Ru": [2.59, 2.59, 2.63, 2.67, 2.67, 2.68, 2.68, 2.69, 2.75]}, "next_atom_beyond_those_A": 3.48, "Voronoi_volume_A3": 14.1}, "nearest_atom_to_that_site_now_A": 2.19, "Ge_to_that_A": 2.44, "over_the_lowest_form_eV": {"r²SCAN": 0.05}}, {"form": "D", "Ge": {"height_A": -1.12, "neighbours_A": {"Ru": [2.62, 2.62, 2.63, 2.66, 2.74, 2.78, 2.84, 2.91], "Ti": [2.72, 2.76, 2.92]}, "next_atom_beyond_those_A": 3.63, "Voronoi_volume_A3": 15.5, "from_the_nearest_Ru_site_A": 0.08, "Bader_charge_e": -0.38}, "emptiest_Ru_site_before_it_was_emptied": {"height_A": -1.11, "neighbours_A": {"Ti": [2.45, 3.07, 3.12], "Ru": [2.62, 2.66, 2.67, 2.67, 2.69, 2.7, 2.72, 2.74, 2.79]}, "next_atom_beyond_those_A": 3.69, "Voronoi_volume_A3": 14.2}, "nearest_atom_to_that_site_now_A": 2.3, "Ge_to_that_A": 2.68, "over_the_lowest_form_eV": {"r²SCAN": 0.55}}, {"form": "E", "Ge": {"height_A": -1.12, "neighbours_A": {"Ru": [2.63, 2.65, 2.65, 2.68, 2.7, 2.74, 2.79, 2.89], "Ti": [2.7, 2.75, 3.01]}, "next_atom_beyond_those_A": 3.68, "Voronoi_volume_A3": 15.6, "from_the_nearest_Ru_site_A": 0.07, "Bader_charge_e": -0.36}, "emptiest_Ru_site_before_it_was_emptied": {"height_A": -1.08, "neighbours_A": {"Ru": [2.64, 2.65, 2.68, 2.68, 2.7, 2.7, 2.72, 2.74, 2.8], "Ti": [2.68, 2.7, 3.03]}, "next_atom_beyond_those_A": 3.63, "Voronoi_volume_A3": 14.2}, "nearest_atom_to_that_site_now_A": 2.61, "Ge_to_that_A": 2.71, "over_the_lowest_form_eV": {"r²SCAN": 0.92}}, {"form": "F", "Ge": {"height_A": -1.12, "neighbours_A": {"Ru": [2.61, 2.64, 2.69, 2.7, 2.73, 2.73, 2.77, 2.95], "Ti": [2.71, 2.77, 2.98]}, "next_atom_beyond_those_A": 3.66, "Voronoi_volume_A3": 15.8, "from_the_nearest_Ru_site_A": 0.08, "Bader_charge_e": -0.37}, "emptiest_Ru_site_before_it_was_emptied": {"height_A": -1.08, "neighbours_A": {"Ru": [2.64, 2.65, 2.68, 2.68, 2.7, 2.7, 2.72, 2.74, 2.8], "Ti": [2.68, 2.7, 3.03]}, "next_atom_beyond_those_A": 3.63, "Voronoi_volume_A3": 14.2}, "nearest_atom_to_that_site_now_A": 2.62, "Ge_to_that_A": 2.65, "over_the_lowest_form_eV": {"r²SCAN": 0.99}}], "lowest_form_over_the_lowest_state_of_Ge_here_eV": {"r²SCAN": 1.35, "PBEsol": 1.47, "RPBE": 1.26}, "main_hops": [{"hop": 1, "between_forms": ["E", "F"], "atoms_that_move_A": [["Ge", 2.67]], "Ge_at_the_top": {"height_A": -1.11, "neighbours_A": {"Ru": [2.38, 2.42, 2.54, 2.8, 2.89], "Ti": [2.56]}, "next_atom_beyond_those_A": 3.02, "Voronoi_volume_A3": 18.0, "Bader_charge_e": -0.14}, "top_over_its_two_ends_eV": {"r²SCAN": [0.79, 0.72]}, "top_over_the_lowest_form_eV": {"r²SCAN": 1.71}}, {"hop": 2, "between_forms": ["D", "F"], "atoms_that_move_A": [["Ru", 2.73]], "Ru_at_the_top": {"height_A": -0.9, "neighbours_A": {"Ge": [2.46], "Ti": [2.54, 2.58, 2.8], "Ru": [2.57, 2.57, 3.01, 3.08]}, "next_atom_beyond_those_A": 3.21, "Voronoi_volume_A3": 17.6, "Bader_charge_e": -0.7}, "top_over_its_two_ends_eV": {"r²SCAN": [1.69, 1.25]}, "top_over_the_lowest_form_eV": {"r²SCAN": 2.24}}], "lowest_route_along_[2-1-10]": {"hops_in_a_repeat": 19, "repeat_A": {"[2-1-10]": 5.41, "[01-10]": 9.37}, "highest_hop": 2, "migration_barrier_eV": {"r²SCAN": 2.24, "PBEsol": 2.31, "RPBE": 2.08}}, "lowest_route_along_[01-10]": {"hops_in_a_repeat": 19, "repeat_A": {"[2-1-10]": 5.41, "[01-10]": 9.37}, "highest_hop": 2, "migration_barrier_eV": {"r²SCAN": 2.24, "PBEsol": 2.31, "RPBE": 2.08}}}, {"defect": "Ge as an interstitial, or on a site beside an interstitial Ru atom", "not_calculated": "The learned potential put this defect's forms, and any routes that it found, over 1 eV above another's."}], "result": {"in the perfect crystal": {"carried_in_r²SCAN_by": "Ge in place of Ru, with one Ru vacancy", "activation_energy_eV": {"r²SCAN": 4.45, "PBEsol": 4.74, "RPBE": 4.16}}, "along [2-1-10]": {"carried_in_r²SCAN_by": "Ge in place of Ru, with one Ru vacancy", "activation_energy_eV": {"r²SCAN": 3.59, "PBEsol": 3.78, "RPBE": 3.34}}, "along [01-10]": {"carried_in_r²SCAN_by": "Ge in place of Ru, with one Ru vacancy", "activation_energy_eV": {"r²SCAN": 3.59, "PBEsol": 3.78, "RPBE": 3.34}}, "segregation_energy_eV_negative_if_bound": {"r²SCAN": -0.69, "PBEsol": -0.72, "RPBE": -0.63}, "easiest_top_over_the_lowest_state_in_the_perfect_crystal_eV": {"r²SCAN": 2.9, "PBEsol": 3.06, "RPBE": 2.7}, "easiest_direction_less_the_perfect_crystal_eV": {"r²SCAN": -0.86, "PBEsol": -0.97, "RPBE": -0.82}, "agreement": "The methods agree on the sign. In r²SCAN, PBEsol and RPBE the activation energy is lower along the interface. They span 0.15 eV, or 15% of the largest.", "with_the_segregation_energy_counted": {"about": "That difference plus the segregation energy is the change in the activation energy of the flux of Ge, while it's dilute and in equilibrium with the perfect crystal. A strongly bound one soon fills its sites, and then gains less.", "easiest_direction_less_the_perfect_crystal_eV": {"r²SCAN": -1.55, "PBEsol": -1.69, "RPBE": -1.46}, "agreement": "The methods agree on the sign. In r²SCAN, PBEsol and RPBE that flux has a lower activation energy along the interface. They span 0.23 eV, or 14% of the largest."}, "log10_rates": {"about": "The common logarithm of (kT/h) exp(−E/kT), per second, with that activation energy as E. The prefactor is assumed, and entropies and correlation are left out, so it may be off by a few powers of ten.", "at_100_C": {"easiest direction": {"r²SCAN": -35.6, "PBEsol": -38.2, "RPBE": -32.2, "spread": 6.0}, "perfect crystal": {"r²SCAN": -47.2, "PBEsol": -51.1, "RPBE": -43.3, "spread": 7.8}}, "at_400_C": {"easiest direction": {"r²SCAN": -13.7, "PBEsol": -15.2, "RPBE": -11.9, "spread": 3.3}, "perfect crystal": {"r²SCAN": -20.2, "PBEsol": -22.3, "RPBE": -18.0, "spread": 4.3}}}}, "structures": {"of": "Ge in place of Ru, with one Ru vacancy, at the interface, relaxed in r²SCAN", "cell_A": [[10.8172, 0.0, 0.0], [-5.4086, 9.368, 0.0], [5.4086, -3.1227, 22.3658]], "interface_at_z_A": 11.18, "symbols": "N N N N N N N N N N N N N Ti Ti Ti Ti Ti Ti Ti Ti Ti Ti Ti Ti Ti Ru Ru Ru Ru Ru Ru Ru Ru Ru Ru Ru Ru Ru Ru Ru Ru Ti Ti Ti Ti Ti Ti Ti Ti Ti Ti Ti Ti Ti N N N N N N N N N N N N N Ti Ti Ti Ti Ti Ti Ti Ti Ti Ti Ti Ti Ti N N N N N N N N N N N N N Ti Ti Ti Ti Ti Ti Ti Ti Ti Ti Ti Ti Ti Ru Ru Ru Ru Ru Ru Ru Ru Ru Ru Ru Ru Ru Ru Ru Ru Ru Ru Ru Ru Ru Ru Ru Ru Ru Ru Ru Ru Ru Ru Ru Ru Ru Ru Ru Ru Ru Ru Ru Ru Ru Ru Ru Ru Ru Ru Ru Ru Ru Ru Ru Ru Ru Ru Ru Ru Ru Ru Ru Ru Ru Ru Ru Ru Ru Ru Ru Ru Ru Ru Ru Ru Ru Ru Ru Ru Ru Ru Ge", "lowest_form_A": [[9.99, 3.34, 18.35], [12.06, 1.21, 18.32], [2.09, 4.08, 18.36], [14.12, -0.96, 18.36], [4.12, 1.94, 18.35], [5.0, 4.84, 18.37], [0.02, 6.22, 18.4], [6.19, -0.24, 18.4], [7.04, 2.65, 18.37], [7.91, 5.51, 18.37], [8.33, -2.35, 18.4], [9.15, 0.51, 18.36], [11.24, -1.65, 18.35], [8.7, 2.21, 19.55], [10.82, 0.04, 19.5], [11.66, 2.86, 19.5], [12.87, -2.19, 19.55], [2.87, 0.72, 19.5], [3.78, 3.61, 19.55], [9.57, 5.0, 19.54], [4.91, -1.5, 19.53], [5.77, 1.47, 19.54], [6.65, 4.33, 19.54], [1.76, 5.74, 19.53], [7.88, -0.61, 19.53], [4.61, 6.52, 19.54], [1.18, 5.91, 21.86], [5.34, -1.08, 21.86], [3.97, 1.2, 21.75], [2.53, 3.52, 21.76], [3.86, 5.81, 21.76], [8.02, -1.2, 21.86], [6.76, 1.18, 21.76], [5.32, 3.51, 21.74], [6.6, 5.89, 21.74], [10.68, -1.15, 21.75], [9.41, 1.17, 21.76], [8.02, 3.59, 21.74], [9.32, 6.0, 21.76], [13.42, -1.06, 21.76], [12.06, 1.21, 21.77], [10.7, 3.58, 21.75], [7.54, 7.2, 12.29], [9.54, 5.04, 12.26], [5.03, -1.44, 12.33], [0.8, 2.92, 12.11], [1.66, 5.78, 12.31], [7.91, -0.75, 12.34], [3.02, 0.78, 12.32], [3.77, 3.67, 12.29], [4.61, 6.46, 12.29], [10.86, -0.09, 12.3], [5.87, 1.48, 12.29], [6.67, 4.33, 12.3], [8.71, 2.15, 12.29], [-1.63, 6.72, 13.48], [0.42, 4.54, 13.42], [1.26, 7.45, 13.51], [2.49, 2.44, 13.4], [3.33, 5.32, 13.49], [9.59, -1.21, 13.47], [4.62, 0.25, 13.49], [5.41, 3.15, 13.47], [6.28, 6.01, 13.47], [12.53, -0.47, 13.44], [7.48, 0.94, 13.5], [8.32, 3.82, 13.46], [10.42, 1.67, 13.38], [7.93, 5.52, 14.68], [10.01, 3.35, 14.63], [0.01, 6.23, 14.68], [12.07, 1.22, 14.61], [2.08, 4.08, 14.64], [2.92, 6.98, 14.69], [3.34, -0.96, 14.67], [4.17, 1.94, 14.68], [5.0, 4.83, 14.68], [11.25, -1.67, 14.67], [6.24, -0.24, 14.69], [7.07, 2.64, 14.68], [9.16, 0.49, 14.66], [9.58, 5.03, 15.91], [11.65, 2.89, 15.88], [1.67, 5.77, 15.92], [2.91, 0.73, 15.89], [3.74, 3.62, 15.91], [4.59, 6.5, 15.92], [5.0, -1.45, 15.93], [5.82, 1.45, 15.92], [6.66, 4.33, 15.92], [12.91, -2.16, 15.91], [7.91, -0.71, 15.93], [8.74, 2.16, 15.9], [10.83, 0.01, 15.89], [8.32, 3.83, 17.15], [10.4, 1.68, 17.14], [0.42, 4.57, 17.16], [12.49, -0.47, 17.15], [2.48, 2.42, 17.15], [3.33, 5.3, 17.16], [9.16, 6.72, 17.16], [4.57, 0.25, 17.17], [5.39, 3.14, 17.16], [6.25, 6.02, 17.16], [6.65, -1.92, 17.2], [7.48, 0.97, 17.16], [9.57, -1.19, 17.17], [10.67, 0.45, 1.6], [9.35, 2.78, 1.55], [8.0, 5.11, 1.53], [6.63, 7.46, 1.55], [2.58, 0.4, 1.59], [1.25, 2.78, 1.6], [-0.09, 5.11, 1.53], [-1.47, 7.43, 1.54], [5.27, 0.41, 1.54], [3.94, 2.77, 1.55], [2.6, 5.13, 1.54], [1.23, 7.46, 1.51], [7.96, 0.44, 1.53], [6.63, 2.77, 1.53], [5.28, 5.13, 1.53], [3.92, 7.48, 1.54], [9.31, -0.35, 3.65], [7.97, 2.0, 3.65], [6.62, 4.33, 3.66], [5.26, 6.67, 3.66], [1.21, -0.36, 3.68], [-0.14, 2.01, 3.67], [-1.48, 4.35, 3.66], [-2.84, 6.67, 3.65], [3.93, -0.37, 3.66], [2.58, 1.99, 3.68], [1.23, 4.35, 3.66], [-0.13, 6.68, 3.65], [6.62, -0.35, 3.65], [5.28, 1.98, 3.66], [3.93, 4.34, 3.67], [2.57, 6.68, 3.65], [7.96, 0.45, 5.82], [6.62, 2.78, 5.84], [5.26, 5.11, 5.84], [3.91, 7.45, 5.81], [10.66, 0.44, 5.8], [9.3, 2.8, 5.79], [7.96, 5.12, 5.83], [6.6, 7.44, 5.81], [2.56, 0.44, 5.8], [1.22, 2.79, 5.79], [-0.14, 5.13, 5.82], [-1.5, 7.46, 5.83], [5.27, 0.43, 5.84], [3.92, 2.76, 5.83], [2.56, 5.11, 5.84], [1.2, 7.46, 5.83], [9.31, -0.36, 7.9], [7.99, 2.01, 7.95], [6.61, 4.34, 7.96], [5.23, 6.66, 7.95], [12.0, -0.36, 7.86], [10.67, 2.06, 7.85], [9.31, 4.36, 7.95], [7.93, 6.7, 7.93], [3.89, -0.34, 7.93], [2.52, 2.01, 7.94], [1.2, 4.3, 7.94], [-0.17, 6.7, 7.94], [6.63, -0.34, 7.94], [5.28, 1.99, 7.95], [3.9, 4.3, 7.96], [2.54, 6.67, 7.93], [7.98, 0.44, 10.11], [6.67, 2.77, 10.1], [5.23, 5.06, 10.1], [3.81, 7.41, 10.1], [9.4, 2.89, 10.1], [7.92, 5.19, 10.09], [6.49, 7.46, 10.09], [2.46, 0.41, 10.03], [-0.1, 5.18, 10.06], [-1.55, 7.5, 10.08], [5.25, 0.37, 10.07], [3.9, 2.67, 10.09], [2.54, 5.08, 10.08], [1.19, 7.48, 10.06], [10.66, 0.64, 9.88]], "top_of_the_easiest_route_A": [[9.99, 3.34, 18.35], [12.06, 1.21, 18.32], [2.09, 4.08, 18.36], [14.12, -0.96, 18.36], [4.12, 1.94, 18.35], [5.0, 4.84, 18.37], [0.02, 6.22, 18.4], [6.19, -0.24, 18.4], [7.04, 2.65, 18.37], [7.91, 5.51, 18.37], [8.33, -2.35, 18.4], [9.15, 0.51, 18.36], [11.24, -1.65, 18.35], [8.7, 2.21, 19.55], [10.82, 0.04, 19.5], [11.66, 2.86, 19.5], [12.87, -2.19, 19.55], [2.87, 0.72, 19.5], [3.78, 3.61, 19.55], [9.57, 5.0, 19.54], [4.91, -1.5, 19.53], [5.77, 1.47, 19.54], [6.65, 4.33, 19.54], [1.76, 5.74, 19.53], [7.88, -0.61, 19.53], [4.61, 6.52, 19.54], [1.18, 5.91, 21.86], [5.34, -1.08, 21.86], [3.97, 1.2, 21.75], [2.53, 3.52, 21.76], [3.86, 5.81, 21.76], [8.02, -1.2, 21.86], [6.76, 1.18, 21.76], [5.32, 3.51, 21.74], [6.6, 5.89, 21.74], [10.68, -1.15, 21.75], [9.41, 1.17, 21.76], [8.02, 3.59, 21.74], [9.32, 6.0, 21.76], [13.42, -1.06, 21.76], [12.06, 1.21, 21.77], [10.7, 3.58, 21.75], [7.52, 7.26, 12.29], [9.54, 5.09, 12.33], [5.01, -1.42, 12.35], [0.77, 2.97, 12.31], [1.66, 5.82, 12.33], [7.89, -0.73, 12.33], [2.98, 0.82, 12.3], [3.74, 3.66, 12.31], [4.6, 6.48, 12.29], [10.83, -0.05, 12.3], [5.81, 1.44, 12.33], [6.65, 4.36, 12.25], [8.7, 2.18, 12.18], [-1.65, 6.76, 13.51], [0.4, 4.61, 13.49], [1.25, 7.47, 13.52], [2.47, 2.47, 13.45], [3.32, 5.34, 13.49], [9.57, -1.19, 13.47], [4.58, 0.27, 13.5], [5.41, 3.16, 13.45], [6.27, 6.03, 13.46], [12.52, -0.44, 13.44], [7.48, 0.98, 13.47], [8.31, 3.85, 13.48], [10.38, 1.69, 13.4], [7.91, 5.55, 14.67], [9.97, 3.37, 14.66], [0.01, 6.26, 14.69], [12.06, 1.23, 14.63], [2.08, 4.12, 14.68], [2.92, 7.0, 14.69], [3.33, -0.94, 14.67], [4.15, 1.96, 14.68], [5.01, 4.84, 14.66], [11.24, -1.65, 14.67], [6.23, -0.22, 14.69], [7.07, 2.66, 14.65], [9.14, 0.52, 14.64], [9.57, 5.05, 15.92], [11.64, 2.9, 15.9], [1.66, 5.79, 15.94], [2.9, 0.75, 15.9], [3.74, 3.64, 15.91], [4.58, 6.51, 15.92], [4.99, -1.42, 15.94], [5.82, 1.47, 15.92], [6.65, 4.34, 15.91], [12.9, -2.15, 15.91], [7.9, -0.7, 15.93], [8.72, 2.17, 15.9], [10.81, 0.02, 15.89], [8.32, 3.84, 17.15], [10.39, 1.68, 17.15], [0.41, 4.57, 17.17], [12.49, -0.46, 17.15], [2.48, 2.42, 17.15], [3.33, 5.31, 17.16], [9.15, 6.73, 17.17], [4.57, 0.25, 17.17], [5.39, 3.14, 17.16], [6.25, 6.03, 17.16], [6.65, -1.91, 17.2], [7.47, 0.98, 17.16], [9.56, -1.18, 17.17], [10.68, 0.43, 1.58], [9.35, 2.77, 1.56], [8.01, 5.09, 1.53], [6.63, 7.44, 1.55], [2.59, 0.39, 1.58], [1.26, 2.77, 1.58], [-0.08, 5.1, 1.53], [-1.46, 7.41, 1.53], [5.27, 0.39, 1.53], [3.95, 2.75, 1.55], [2.61, 5.12, 1.54], [1.24, 7.44, 1.51], [7.97, 0.42, 1.53], [6.64, 2.75, 1.52], [5.3, 5.11, 1.52], [3.93, 7.47, 1.54], [9.33, -0.38, 3.66], [7.98, 1.97, 3.65], [6.64, 4.31, 3.65], [5.28, 6.65, 3.66], [1.22, -0.39, 3.67], [-0.12, 1.98, 3.67], [-1.46, 4.32, 3.65], [-2.82, 6.64, 3.64], [3.95, -0.4, 3.65], [2.6, 1.96, 3.67], [1.25, 4.32, 3.66], [-0.11, 6.65, 3.65], [6.64, -0.38, 3.65], [5.3, 1.96, 3.65], [3.95, 4.31, 3.65], [2.58, 6.66, 3.66], [7.98, 0.41, 5.82], [6.64, 2.74, 5.83], [5.3, 5.07, 5.82], [3.93, 7.42, 5.84], [10.68, 0.4, 5.8], [9.34, 2.75, 5.8], [7.99, 5.08, 5.81], [6.63, 7.4, 5.82], [2.59, 0.38, 5.79], [1.24, 2.74, 5.8], [-0.1, 5.09, 5.79], [-1.48, 7.4, 5.83], [5.29, 0.38, 5.8], [3.95, 2.74, 5.8], [2.61, 5.07, 5.83], [1.23, 7.43, 5.83], [9.32, -0.38, 7.92], [8.02, 2.0, 7.9], [6.71, 4.3, 7.96], [5.28, 6.61, 7.95], [12.03, -0.4, 7.86], [10.68, 1.98, 7.88], [9.35, 4.3, 7.87], [7.95, 6.6, 7.93], [3.93, -0.42, 7.9], [2.6, 1.92, 7.87], [1.25, 4.27, 7.94], [-0.13, 6.62, 7.95], [6.63, -0.38, 7.94], [5.27, 1.91, 7.88], [3.96, 4.26, 7.94], [2.58, 6.62, 7.94], [7.99, 0.43, 10.12], [5.28, 5.05, 10.14], [3.85, 7.46, 10.09], [10.66, 0.43, 9.95], [8.57, 3.86, 10.28], [6.47, 7.52, 10.09], [2.55, 0.3, 9.97], [1.27, 2.67, 10.0], [0.0, 5.1, 10.06], [-1.53, 7.36, 10.09], [5.2, 0.22, 10.11], [3.89, 2.62, 10.09], [2.62, 4.97, 10.1], [1.2, 7.43, 10.06], [6.47, 2.62, 10.02]]}, "run_times": ["search for forms and paths on the learned potential PET-MAD, 16 runs (95 to 187 atoms): 2 to 2,339 s each on 8 vCPUs (AMD EPYC, Intel Xeon).", "search for forms and paths on the learned potential PET-MAD, 2 runs (186 to 188 atoms): 1,463 to 10,045 s each on 16 vCPUs (AMD EPYC, Intel Xeon).", "force constants on the learned potential PET-MAD, from which DFT's optimiser starts, 13 runs (186 to 187 atoms): 56 to 363 s each on 8 vCPUs (AMD EPYC, Intel Xeon).", "r²SCAN relaxations of forms, paths and saddles in the DFT code, 15 runs (186 to 187 atoms): 18 to 146 s each on one H100.", "r²SCAN single point, with a search for lower electronic states, in the DFT code, 9 runs (186 to 187 atoms): 73 to 96 s each on one H100.", "PBEsol stresses of the perfect crystal, for its lattice, in the DFT code (2 atoms): 13 s on 16 vCPUs (AMD EPYC).", "PBEsol single point, with a search for lower electronic states, in the DFT code, 4 runs (186 to 187 atoms): 41 to 44 s each on one H100.", "RPBE stresses of the perfect crystal, for its lattice, in the DFT code (2 atoms): 13 s on 16 vCPUs (AMD EPYC).", "RPBE single point, with a search for lower electronic states, in the DFT code, 4 runs (186 to 187 atoms): 42 to 53 s each on one H100.", "r²SCAN single point, with a search for lower electronic states, in the DFT code (187 atoms): 119 s on one H200.", "PBEsol single point, with a search for lower electronic states, in the DFT code (187 atoms): 71 s on one H200.", "RPBE single point, with a search for lower electronic states, in the DFT code (187 atoms): 74 s on one H200.", "r²SCAN relaxations of forms, paths and saddles in the DFT code, 6 runs (95 to 96 atoms): 145 to 744 s each on 8 vCPUs (AMD EPYC, AMD EPYC 9755, Intel Xeon).", "r²SCAN single point, with a search for lower electronic states, in the DFT code, 6 runs (95 to 96 atoms): 584 to 1,345 s each on 8 vCPUs (AMD EPYC, AMD EPYC 9755, Intel Xeon).", "PBEsol single point, with a search for lower electronic states, in the DFT code, 4 runs (95 to 96 atoms): 355 to 664 s each on 8 vCPUs (AMD EPYC, AMD EPYC 9755).", "RPBE single point, with a search for lower electronic states, in the DFT code, 4 runs (95 to 96 atoms): 338 to 688 s each on 8 vCPUs (AMD EPYC, AMD EPYC 9755)."]}